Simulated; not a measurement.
{"material": "Pnma PbCl₂(100) on Fm-3m LiH(100)", "family": "junctions of semiconductors and insulators", "design": {"substrate": "LiH", "film": "PbCl2", "fit": 1}, "method": "One abrupt interface between two stoichiometric slabs in vacuum, at 0 K, with the film strained to the substrate. Indices are on the axes of each space group's standard setting. Each crystal was relaxed beforehand in r²SCAN+rVV10 in VASP. The learned potential PET-MAD ranked its faces and endings, and with D3 chose the arrangement, and but for magnetic metals and some other magnets set the film's thinning and inner displacements and each slab's far face, which DFT holds as they are. r²SCAN+rVV10 in our DFT code (PAW, 480 eV, dipole correction) relaxed up to 6 Å on each side of the interface, and the same atoms of each slab alone, for up to three pairs of endings. The values are those of the pair with the highest work of separation less the cost of its two cuts, which is the potential's less what the bare slabs gain in DFT. Band edges are those of the unstrained bulk crystals in HSE06, plus any spin–orbit shift, lined up by the atoms' potentials in each slab's middle, and followed to the interface along any field there. The spin–orbit shifts of PbCl₂ are HSE06's own, on that build. They're how far the whole zone's edges move, against the mean potential, when the coupling is turned on.", "check_against_measurements": {"summary": "The valence offsets were compared with published measurements on 103 pairs, whatever face was measured, and the conduction offsets on 40, many of them derived from measured gaps. They were 0.91 and 0.93 eV off (root mean square). Half of the valence offsets were within 0.38 eV, but 19 missed by over 1 eV, and the worst by 3.9 eV. Sorted afterwards, those with a face that is said to be made neutral by a partly filled plane, or with a warning of a field, did no better than predicting no change, and those with a gap of over 6 eV were about 1.2 eV off. The work and the dipole are unchecked. About a fifth of the library was added after this comparison: most of its magnets, ordered alloys and semimetals, every crystal of over 24 atoms, and those with Pr, Nd or a noble gas.", "properties": {"valence offset": {"bar": "missed, with a mean error in a change of 0.92 eV, against a bar of 0.35 and 1.76 for predicting no change", "least_change_taken_as_resolved": "0.95 eV"}, "conduction offset": {"bar": "missed, with a mean error in a change of 0.70 eV, against a bar of 0.35 and 1.42 for predicting no change", "least_change_taken_as_resolved": "0.95 eV"}}}, "known_limit": "Our DFT code often warns that a k-mesh, which is shifted off Γ, lacks the crystal's symmetry. For 107 bulk crystals with that warning, the HSE06 gaps were within 0.1 eV of VASP's. Its effect on the slabs is untested.", "warnings": ["Nothing tests how far the two crystals would react in time, or whether this interface could be grown. Other faces, endings or oxygen contents can give very different values."], "caution": "Some of these results are doubtful; see the notes after them.", "substrate": {"formula": "LiH", "space_group": "Fm-3m", "lattice_lengths_A": [3.991, 3.991, 3.991], "face": "(100)", "cells_in_the_ending": 1, "outer_planes_before_relaxing": "LiH, LiH at 2.0 Å", "on_the_relaxed_bare_face": "each element's outermost atom lies at a depth of 0.0 Å for H and 0.0 Å for Li", "hse06_gap_eV": 3.96, "r2scan_rvv10_gap_without_spin_orbit_coupling_eV": 3.59, "spin_orbit_coupling_included": false, "bare_ionisation_energy_eV": 5.19, "bare_electron_affinity_eV": 1.23}, "film": {"formula": "PbCl2", "space_group": "Pnma", "lattice_lengths_A": [7.567, 4.524, 9.055], "face": "(100)", "cells_in_the_ending": 1, "outer_planes_before_relaxing": "Cl, Cl at 1.2 Å, Pb₂ at 2.1 Å, Cl at 2.9 Å", "on_the_relaxed_bare_face": "each element's outermost atom lies at a depth of 0.0 Å for Cl and 1.7 Å for Pb", "note": "The lattice lengths are the unstrained crystal's, and the bare levels the strained film's.", "hse06_gap_eV": 4.14, "r2scan_rvv10_gap_without_spin_orbit_coupling_eV": 4.26, "spin_orbit_coupling_included": true, "bare_ionisation_energy_eV": 8.44, "bare_electron_affinity_eV": 4.29}, "fit": "2 cells of PbCl₂(100) on 10 of LiH(100), with [001] along [01-2], in 79.6 Å² and 240 atoms; the film is strained by −1.4% and −1.4% in the plane and +1.7% along its normal", "values": {"valence_offset_eV": -3.43, "conduction_offset_eV": -3.26, "work_of_separation_J_per_m2": 0.15, "shortest_distance_across_A": 2.72, "interface_dipole_eV": -0.19, "alignment": "staggered (type II), with the lower conduction edge in PbCl₂ and the higher valence edge in LiH"}, "standard_errors": {"work_of_separation_J_per_m2": 0.01, "valence_offset_eV": 0.43, "conduction_offset_eV": 0.43, "interface_dipole_eV": 0.14, "shortest_distance_across_A": 0.02}, "definitions": {"valence_offset_eV": "The film's valence edge less the substrate's.", "conduction_offset_eV": "The film's conduction edge less the substrate's.", "work_of_separation_J_per_m2": "The energy to part the interface into two relaxed slabs, with the film still strained.", "shortest_distance_across_A": "The shortest distance between an atom of the substrate and one of the film.", "interface_dipole_eV": "How far joining raises the film's levels against the substrate's, from where a common vacuum level puts them.", "standard_errors": "Rough allowances for tied endings, a field in a slab, charge in r²SCAN's bands or a semimetal's gap on the k-mesh. They aren't statistical, and leave out the method's own error."}, "search": ["the learned potential PET-MAD, with D3's dispersion, relaxed 32 placings of 2 pairs of endings, and has a work of separation of 0.40 J/m² for this one", "LiH ends, before relaxing and in one cell of its face, in LiH, LiH at 2.0 Å", "PbCl₂ ends, before relaxing and in one cell of its face, in Cl, Cl at 1.2 Å, Pb₂ at 2.1 Å, Cl at 2.9 Å"], "other_endings": ["in the same DFT with PbCl₂ ending in Cl, Pb at 0.9 Å, Cl at 2.5 Å, Cl at 2.9 Å (the cut goes through a plane of Pb₂, and leaves it partly filled, with Pb), which ranks 0.01 J/m² behind: valence offset −2.58 eV, conduction offset −2.40 eV, dipole +0.10 eV and work of separation 0.12 J/m², with a bare ionisation energy of 7.86 eV for PbCl₂ and Cl–Li nearest across (its joined cell's furthest atom, of Pb, moved 0.24 Å)", "another pair of endings ties with the first, in this ranking or in the potential's alone, so its values could have come first"], "bonding": "shortest distance across 2.72 Å (Cl–Li, the film's atom first); contacts within 1.17 times their covalent radii and 0.7 Å of both atoms' shortest: none", "structure": {"cell_A": [[2.822, 8.466, 0.0], [-8.466, 2.822, 0.0], [0.0, 0.0, 51.2]], "symbols": "Li H Li H Li H Li H Li H Li H Li H Li H Li H Li H Li H Li H Li H Li H Li H Li H Li H Li H Li H Li H Li H Li H Li H Li H Li H Li H Li H Li H Li H Li H Li H Li H Li H Li H Li H Li H Li H Li H Li H Li H Li H Li H Li H Li H Li H Li H Li H Li H Li H Li H Li H Li H Li H Li H Li H Li H Li H Li H Li H Li H Li H Li H Li H Li H Li H Li H Li H Li H Li H Li H Li H Li H Li H Li H Li H Li H Li H Li H Li H Li H Li H Li H Li H Li H Li H Li H Li H Li H Li H Li H Cl Cl Pb Pb Cl Cl Cl Cl Pb Pb Cl Cl Cl Cl Pb Pb Cl Cl Cl Cl Pb Pb Cl Cl Cl Cl Pb Pb Cl Cl Cl Cl Pb Pb Cl Cl Cl Cl Pb Pb Cl Cl Cl Cl Pb Pb Cl Cl Cl Cl Pb Pb Cl Cl Cl Cl Pb Pb Cl Cl", "substrate_atoms": 180, "positions_from_the_learned_potential_A": [[-5.65, 2.82, 6.91], [-4.23, 4.23, 6.84], [-4.23, 4.23, 8.83], [-5.64, 2.82, 8.83], [-2.82, 5.64, 10.81], [-4.23, 4.23, 10.81], [-4.23, 4.23, 12.8], [-5.64, 5.64, 12.8], [-5.64, 2.82, 14.8], [-4.23, 4.23, 14.8], [-4.23, 4.23, 16.8], [-2.82, 2.82, 16.8], [-5.64, 2.82, 18.79], [-4.23, 4.23, 18.75], [-4.23, 4.24, 20.82], [-5.64, 2.82, 20.75], [-5.67, 2.79, 22.81], [-4.23, 4.23, 22.78], [-5.65, 5.64, 6.91], [-4.23, 7.06, 6.84], [-4.23, 7.06, 8.83], [-5.64, 5.64, 8.83], [-2.82, 8.47, 10.81], [-4.23, 7.06, 10.81], [-4.23, 7.06, 12.8], [-5.64, 8.47, 12.8], [-5.64, 5.64, 14.8], [-4.23, 7.06, 14.8], [-4.23, 7.06, 16.8], [-2.82, 5.64, 16.8], [-5.64, 5.64, 18.78], [-4.23, 7.05, 18.74], [-4.22, 7.07, 20.79], [-5.64, 5.62, 20.72], [-5.65, 5.67, 22.68], [-4.27, 7.05, 22.65], [-5.65, 8.46, 6.91], [-4.23, 9.88, 6.84], [-4.23, 9.88, 8.83], [-5.64, 8.47, 8.83], [-5.64, 2.82, 10.81], [-4.23, 9.88, 10.81], [-4.23, 9.88, 12.8], [-5.64, 11.29, 12.8], [-5.64, 8.47, 14.8], [-4.23, 9.88, 14.8], [-4.23, 9.88, 16.8], [-2.82, 8.47, 16.8], [-5.64, 8.47, 18.78], [-4.22, 9.88, 18.74], [-4.23, 9.84, 20.8], [-5.64, 8.47, 20.68], [-5.68, 8.48, 22.82], [-4.24, 9.87, 22.69], [-2.82, 2.82, 6.91], [-1.41, 4.23, 6.84], [-1.41, 4.23, 8.83], [-2.82, 2.82, 8.83], [-0.0, 5.64, 10.81], [-1.41, 4.23, 10.81], [-1.41, 4.23, 12.8], [-2.82, 5.64, 12.8], [-2.82, 2.82, 14.8], [-1.41, 4.23, 14.8], [-1.41, 4.23, 16.8], [-0.0, 2.82, 16.8], [-2.83, 2.83, 18.79], [-1.41, 4.23, 18.74], [-1.42, 4.26, 20.79], [-2.83, 2.84, 20.75], [-2.81, 2.82, 22.7], [-1.39, 4.24, 22.75], [-2.82, 5.64, 6.91], [-1.41, 7.06, 6.84], [-1.41, 7.06, 8.83], [-2.82, 5.64, 8.83], [-0.0, 8.47, 10.81], [-1.41, 7.06, 10.81], [-1.41, 7.06, 12.8], [-2.82, 8.47, 12.8], [-2.82, 5.64, 14.8], [-1.41, 7.06, 14.8], [-1.41, 7.06, 16.8], [-0.0, 5.64, 16.8], [-2.83, 5.64, 18.79], [-1.41, 7.06, 18.73], [-1.42, 7.07, 20.75], [-2.82, 5.64, 20.72], [-2.8, 5.7, 22.86], [-1.33, 7.05, 22.57], [-2.82, 8.46, 6.91], [-4.23, 1.41, 6.84], [-4.23, 1.41, 8.83], [-2.82, 8.47, 8.83], [-2.82, 2.82, 10.81], [-4.23, 1.41, 10.81], [-4.23, 1.41, 12.8], [-5.64, 2.82, 12.8], [-2.82, 8.47, 14.8], [-4.23, 1.41, 14.8], [-1.41, 9.88, 16.8], [-0.0, 8.47, 16.8], [-2.82, 8.47, 18.78], [-4.23, 1.42, 18.74], [-1.43, 9.86, 20.81], [-2.82, 8.47, 20.71], [-2.8, 8.41, 22.89], [-1.4, 9.87, 22.75], [2.82, 8.46, 6.91], [-7.05, 4.23, 6.84], [-7.06, 4.23, 8.83], [-8.46, 2.82, 8.83], [-5.64, 5.64, 10.81], [-7.06, 4.23, 10.81], [-7.06, 4.23, 12.8], [0.0, 2.82, 12.8], [0.0, 0.0, 14.8], [-7.06, 4.23, 14.8], [-7.06, 4.23, 16.8], [-5.64, 2.82, 16.8], [-8.46, 2.82, 18.78], [-7.05, 4.23, 18.74], [-7.05, 4.22, 20.78], [-8.45, 2.84, 20.71], [2.81, 8.45, 22.68], [-7.06, 4.24, 22.74], [-0.0, 2.82, 6.91], [-7.05, 7.06, 6.84], [1.41, 4.23, 8.83], [0.0, 2.82, 8.83], [-5.64, 8.47, 10.81], [1.41, 4.23, 10.81], [1.41, 4.23, 12.8], [0.0, 5.64, 12.8], [0.0, 2.82, 14.8], [1.41, 4.23, 14.8], [1.41, 4.23, 16.8], [-5.64, 5.64, 16.8], [-0.01, 2.82, 18.78], [-7.05, 7.05, 18.73], [-7.04, 7.07, 20.74], [-0.01, 2.82, 20.71], [0.01, 2.83, 22.67], [1.39, 4.2, 22.58], [-0.0, 5.64, 6.91], [1.41, 7.06, 6.84], [1.41, 7.06, 8.83], [0.0, 5.64, 8.83], [2.82, 8.47, 10.81], [1.41, 7.06, 10.81], [1.41, 7.06, 12.8], [0.0, 8.47, 12.8], [0.0, 5.64, 14.8], [1.41, 7.06, 14.8], [1.41, 7.06, 16.8], [-5.64, 8.47, 16.8], [-0.0, 5.64, 18.77], [1.42, 7.06, 18.73], [1.42, 7.06, 20.74], [0.01, 5.63, 20.68], [0.05, 5.66, 22.66], [1.4, 7.1, 22.57], [-0.0, 8.46, 6.91], [-1.41, 1.41, 6.84], [-1.41, 1.41, 8.83], [0.0, 8.47, 8.83], [-0.0, 2.82, 10.81], [-1.41, 1.41, 10.81], [-1.41, 1.41, 12.8], [-2.82, 2.82, 12.8], [-0.0, 8.47, 14.8], [-1.41, 1.41, 14.8], [-1.41, 1.41, 16.8], [2.82, 8.47, 16.8], [-0.0, 8.48, 18.78], [-1.41, 1.42, 18.74], [-1.42, 1.41, 20.76], [0.01, 8.5, 20.69], [0.02, 8.46, 22.73], [-1.39, 1.43, 22.67], [-1.7, 2.13, 44.36], [-2.94, 5.47, 43.5], [-3.83, 2.77, 42.66], [-0.43, 5.94, 42.17], [0.46, 8.6, 41.68], [-1.19, 3.64, 40.69], [-2.4, 7.09, 40.22], [-4.06, 2.09, 39.38], [-3.14, 4.86, 38.64], [0.39, 8.38, 38.45], [-0.54, 5.61, 37.72], [-1.7, 2.14, 36.81], [-1.9, 8.56, 36.45], [-3.06, 5.08, 35.54], [-4.0, 2.31, 34.8], [-0.46, 5.84, 34.6], [0.46, 8.61, 33.86], [-1.2, 3.62, 32.96], [-2.4, 7.08, 32.59], [-4.07, 2.08, 31.68], [-3.14, 4.86, 30.95], [0.36, 8.33, 30.97], [-0.54, 5.61, 29.99], [-1.7, 2.08, 29.18], [-1.9, 8.5, 28.68], [-3.08, 5.08, 27.72], [-3.98, 2.34, 27.28], [-0.38, 6.29, 26.96], [0.53, 8.93, 25.83], [-2.54, 7.1, 25.16], [-5.93, 3.54, 44.36], [1.3, 4.06, 43.5], [0.41, 1.36, 42.66], [-4.66, 7.35, 42.17], [-3.78, 10.02, 41.68], [-5.43, 5.05, 40.69], [1.84, 5.68, 40.22], [0.17, 0.68, 39.38], [1.09, 3.44, 38.64], [-3.85, 9.79, 38.45], [-4.77, 7.03, 37.72], [-5.93, 3.55, 36.81], [2.33, 7.14, 36.45], [1.17, 3.67, 35.54], [0.24, 0.9, 34.8], [-4.69, 7.25, 34.6], [-3.77, 10.02, 33.86], [-5.43, 5.03, 32.96], [1.83, 5.67, 32.59], [0.17, 0.67, 31.68], [1.09, 3.44, 30.95], [-3.87, 9.75, 30.99], [-4.77, 7.02, 30.03], [-5.96, 3.48, 29.16], [2.29, 7.11, 28.68], [1.16, 3.65, 27.71], [0.24, 0.93, 27.24], [-4.61, 7.7, 27.0], [-3.58, 10.48, 25.84], [-6.56, 8.52, 25.18]], "relaxed_positions_A": [[-5.65, 2.82, 6.91], [-4.23, 4.23, 6.84], [-4.23, 4.23, 8.83], [-5.64, 2.82, 8.83], [-2.82, 5.64, 10.81], [-4.23, 4.23, 10.81], [-4.23, 4.23, 12.8], [-5.64, 5.64, 12.8], [-5.64, 2.82, 14.8], [-4.23, 4.23, 14.8], [-4.23, 4.23, 16.8], [-2.82, 2.82, 16.8], [-5.64, 2.82, 18.79], [-4.23, 4.23, 18.79], [-4.23, 4.24, 20.79], [-5.64, 2.83, 20.79], [-5.66, 2.81, 22.76], [-4.24, 4.24, 22.82], [-5.65, 5.64, 6.91], [-4.23, 7.06, 6.84], [-4.23, 7.06, 8.83], [-5.64, 5.64, 8.83], [-2.82, 8.47, 10.81], [-4.23, 7.06, 10.81], [-4.23, 7.06, 12.8], [-5.64, 8.47, 12.8], [-5.64, 5.64, 14.8], [-4.23, 7.06, 14.8], [-4.23, 7.06, 16.8], [-2.82, 5.64, 16.8], [-5.64, 5.64, 18.78], [-4.23, 7.05, 18.78], [-4.23, 7.06, 20.78], [-5.64, 5.63, 20.76], [-5.65, 5.66, 22.7], [-4.26, 7.06, 22.74], [-5.65, 8.46, 6.91], [-4.23, 9.88, 6.84], [-4.23, 9.88, 8.83], [-5.64, 8.47, 8.83], [-5.64, 2.82, 10.81], [-4.23, 9.88, 10.81], [-4.23, 9.88, 12.8], [-5.64, 11.29, 12.8], [-5.64, 8.47, 14.8], [-4.23, 9.88, 14.8], [-4.23, 9.88, 16.8], [-2.82, 8.47, 16.8], [-5.64, 8.47, 18.78], [-4.23, 9.88, 18.78], [-4.23, 9.86, 20.78], [-5.64, 8.47, 20.74], [-5.68, 8.48, 22.75], [-4.25, 9.87, 22.74], [-2.82, 2.82, 6.91], [-1.41, 4.23, 6.84], [-1.41, 4.23, 8.83], [-2.82, 2.82, 8.83], [0.0, 5.64, 10.81], [-1.41, 4.23, 10.81], [-1.41, 4.23, 12.8], [-2.82, 5.64, 12.8], [-2.82, 2.82, 14.8], [-1.41, 4.23, 14.8], [-1.41, 4.23, 16.8], [0.0, 2.82, 16.8], [-2.83, 2.82, 18.78], [-1.42, 4.23, 18.78], [-1.42, 4.25, 20.76], [-2.82, 2.83, 20.79], [-2.82, 2.82, 22.73], [-1.39, 4.24, 22.85], [-2.82, 5.64, 6.91], [-1.41, 7.06, 6.84], [-1.41, 7.06, 8.83], [-2.82, 5.64, 8.83], [0.0, 8.47, 10.81], [-1.41, 7.06, 10.81], [-1.41, 7.06, 12.8], [-2.82, 8.47, 12.8], [-2.82, 5.64, 14.8], [-1.41, 7.06, 14.8], [-1.41, 7.06, 16.8], [0.0, 5.64, 16.8], [-2.83, 5.65, 18.79], [-1.41, 7.06, 18.77], [-1.41, 7.06, 20.76], [-2.82, 5.64, 20.77], [-2.8, 5.68, 22.78], [-1.36, 7.05, 22.64], [-2.82, 8.46, 6.91], [-4.23, 1.41, 6.84], [-4.23, 1.41, 8.83], [-2.82, 8.47, 8.83], [-2.82, 2.82, 10.81], [-4.23, 1.41, 10.81], [-4.23, 1.41, 12.8], [-5.64, 2.82, 12.8], [-2.82, 8.47, 14.8], [-4.23, 1.41, 14.8], [-1.41, 9.88, 16.8], [0.0, 8.47, 16.8], [-2.82, 8.47, 18.79], [-4.23, 1.42, 18.78], [-1.42, 9.87, 20.78], [-2.82, 8.47, 20.76], [-2.81, 8.45, 22.78], [-1.41, 9.88, 22.82], [2.82, 8.46, 6.91], [-7.05, 4.23, 6.84], [-7.06, 4.23, 8.83], [-8.46, 2.82, 8.83], [-5.64, 5.64, 10.81], [-7.06, 4.23, 10.81], [-7.06, 4.23, 12.8], [0.0, 2.82, 12.8], [0.0, 0.0, 14.8], [-7.06, 4.23, 14.8], [-7.06, 4.23, 16.8], [-5.64, 2.82, 16.8], [-8.46, 2.82, 18.78], [-7.05, 4.23, 18.78], [-7.05, 4.23, 20.76], [-8.46, 2.84, 20.75], [2.81, 8.45, 22.7], [-7.07, 4.24, 22.85], [-0.0, 2.82, 6.91], [-7.05, 7.06, 6.84], [1.41, 4.23, 8.83], [0.0, 2.82, 8.83], [-5.64, 8.47, 10.81], [1.41, 4.23, 10.81], [1.41, 4.23, 12.8], [0.0, 5.64, 12.8], [0.0, 2.82, 14.8], [1.41, 4.23, 14.8], [1.41, 4.23, 16.8], [-5.64, 5.64, 16.8], [-0.0, 2.82, 18.78], [-7.05, 7.05, 18.77], [-7.05, 7.06, 20.75], [-0.01, 2.82, 20.76], [0.01, 2.84, 22.69], [1.4, 4.21, 22.66], [-0.0, 5.64, 6.91], [1.41, 7.06, 6.84], [1.41, 7.06, 8.83], [0.0, 5.64, 8.83], [2.82, 8.47, 10.81], [1.41, 7.06, 10.81], [1.41, 7.06, 12.8], [0.0, 8.47, 12.8], [0.0, 5.64, 14.8], [1.41, 7.06, 14.8], [1.41, 7.06, 16.8], [-5.64, 8.47, 16.8], [-0.0, 5.65, 18.78], [1.41, 7.06, 18.77], [1.42, 7.06, 20.75], [-0.0, 5.63, 20.73], [0.03, 5.66, 22.66], [1.4, 7.08, 22.66], [-0.0, 8.46, 6.91], [-1.41, 1.41, 6.84], [-1.41, 1.41, 8.83], [0.0, 8.47, 8.83], [0.0, 2.82, 10.81], [-1.41, 1.41, 10.81], [-1.41, 1.41, 12.8], [-2.82, 2.82, 12.8], [0.0, 8.47, 14.8], [-1.41, 1.41, 14.8], [-1.41, 1.41, 16.8], [2.82, 8.47, 16.8], [-0.0, 8.47, 18.78], [-1.41, 1.42, 18.78], [-1.41, 1.41, 20.76], [0.0, 8.49, 20.74], [0.01, 8.46, 22.71], [-1.4, 1.42, 22.76], [-1.7, 2.13, 44.4], [-2.93, 5.47, 43.54], [-3.83, 2.77, 42.7], [-0.43, 5.94, 42.21], [0.46, 8.61, 41.72], [-1.19, 3.64, 40.73], [-2.39, 7.09, 40.26], [-4.06, 2.09, 39.42], [-3.14, 4.86, 38.68], [0.39, 8.38, 38.49], [-0.54, 5.62, 37.76], [-1.7, 2.14, 36.85], [-1.9, 8.56, 36.49], [-3.06, 5.08, 35.58], [-3.99, 2.31, 34.83], [-0.46, 5.84, 34.64], [0.46, 8.61, 33.9], [-1.2, 3.62, 33.0], [-2.4, 7.08, 32.63], [-4.07, 2.08, 31.72], [-3.14, 4.86, 30.99], [0.37, 8.34, 30.9], [-0.53, 5.61, 30.07], [-1.7, 2.09, 29.25], [-1.9, 8.53, 28.81], [-3.09, 5.04, 27.87], [-3.97, 2.34, 27.32], [-0.35, 6.28, 26.96], [0.53, 8.88, 26.0], [-2.47, 7.08, 25.31], [-5.93, 3.54, 44.4], [1.3, 4.06, 43.54], [0.41, 1.36, 42.7], [-4.66, 7.35, 42.21], [-3.77, 10.02, 41.72], [-5.42, 5.06, 40.73], [1.84, 5.68, 40.26], [0.17, 0.68, 39.42], [1.09, 3.45, 38.68], [-3.84, 9.8, 38.49], [-4.77, 7.03, 37.76], [-5.93, 3.55, 36.85], [2.33, 7.15, 36.49], [1.17, 3.67, 35.58], [0.24, 0.9, 34.83], [-4.69, 7.25, 34.64], [-3.77, 10.02, 33.9], [-5.43, 5.03, 33.0], [1.83, 5.67, 32.63], [0.17, 0.67, 31.72], [1.09, 3.45, 30.99], [-3.86, 9.76, 30.91], [-4.77, 7.02, 30.1], [-5.95, 3.5, 29.24], [2.31, 7.14, 28.81], [1.16, 3.61, 27.83], [0.25, 0.93, 27.28], [-4.57, 7.7, 27.01], [-3.63, 10.37, 26.01], [-6.58, 8.52, 25.31]], "largest_force_eV_per_A": 0.067}, "notes_on_the_results": {"warnings": ["The comparison with measurements had no search of the whole zone, and took every spin–orbit shift from r²SCAN, so it doesn't test how the edges of PbCl₂ are found here."]}, "run_times": ["structure search with the learned potential PET-MAD and D3 (240 atoms): 490 s on 16 vCPUs (AMD EPYC).", "r²SCAN+rVV10 potentials and edges of a bulk crystal in our DFT code, 2 runs (2 to 12 atoms): 5 to 6 s each on 16 vCPUs (AMD EPYC).", "HSE06 band edges of a bulk crystal in our DFT code, 2 runs (2 to 12 atoms): 6 to 9 s each on 16 vCPUs (AMD EPYC, Intel Xeon).", "r²SCAN+rVV10 relaxation of a slab in our DFT code, 5 runs (60 to 240 atoms): 41 to 1,249 s each on 16 vCPUs (Intel Xeon).", "r²SCAN+rVV10 single point of a slab in our DFT code, 5 runs (60 to 240 atoms): 48 to 1,480 s each on 16 vCPUs (Intel Xeon).", "HSE06 band edges of LiH, at listed points and over the zone, in our DFT code (2 atoms): 6 s on 16 vCPUs (Intel Xeon).", "HSE06 band edges of PbCl₂, at listed points and over the zone, in our DFT code (12 atoms): 16 s on 16 vCPUs (AMD EPYC).", "HSE06 band edges of PbCl₂ over the zone, without and with spin–orbit coupling, each started from r²SCAN, in our DFT code (12 atoms): 79 s on 16 vCPUs (Intel Xeon)."]}